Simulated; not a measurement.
{"property": "nucleation of a metal on a surface: a small cluster", "metal": "Ti", "atoms": 2, "substrate": "bare β-Si₃N₄(0001)", "series": ["Ti clusters on bare β-Si₃N₄(0001), by the number of atoms", "Clusters of 2 atoms on bare β-Si₃N₄(0001), by the metal", "Clusters of 2 Ti atoms, by the substrate"], "slab": "The slab was cut from the bulk crystal, with five atomic planes. Its lowest layers are held at the bulk's places, and their cut bonds are capped with H. Its top was annealed with the learned potential PET-MAD-S 1.6, and r²SCAN+rVV10 then chose among several forms. Its cell has 123 atoms. This is the cleaved face, whose threefold Si and twofold N atoms have states in the gap. The crystal's own narrow channels run straight through the slab, to its held back. So a structure in which the slab's atoms have moved far can count some of that gain as binding.", "method": "Plane-wave PAW DFT, with a dipole correction, a 2×2 k-mesh and 0.03 eV of Gaussian smearing, from which the energies are extrapolated to none. r²SCAN+rVV10 (cutoff 510 eV) chose the structures. PBEsol (510 eV) and rev-vdW-DF2 (510 eV) relaxed those again wherever they give a value, with no wider search. All are on r²SCAN+rVV10's lattice. HSE06+D3(BJ) (510 eV) gives single points on r²SCAN+rVV10's structures. In the DFT code each final energy had a search for lower electronic states with collinear spins, which doesn't try every magnetic order. There is no spin–orbit, zero-point or thermal term, and no vibrations were calculated. The free atom is in each method's lowest state, which needn't be the real atom's.", "search": "The learned potentials PET-MAD-S v1.6.0 and PET-OMat-S v1.0.0 (with D3) and a third one relaxed 486 random, grown and altered starts, some of them as deep as the lone adatom, and any that split or came within 4.3 Å of its periodic image was dropped. r²SCAN+rVV10 at 450 eV on a 1×1 k-mesh shifted off Γ began to relax 16 of their low structures, and went on with 5, of which 3 had the full settings. A potential also chose some of the relaxations' steps, but every structure here ends on DFT's own forces (at most 0.06 eV/Å, or 0.08 in the other relaxed methods). The lone adatom was relaxed from a structure that another search had found.", "definitions": "On the learned potentials most of this metal's clusters break bonds of this surface, so flat and heaped ones aren't compared. The energies are of the lowest structure that was met by relaxing clusters onto the surface, and include any reaction, so the binding against free atoms is only a lower bound. A positive binding is a gain.", "known_errors": "This method missed our own marks against measurements. In r²SCAN+rVV10, dimers' binding on metals had a median error of 47% (0.09 eV; always guessing the measured median gives 34%), too strong in 6 of 14, with the right sign in 10 of 11 changes over 0.1 eV. Lone atoms' binding, nearly all on metals, had a median error of 26% (0.53 eV; always guessing the measured median gives 15%), too strong in 21 of 26, with the right sign in 48 of 62 changes over 0.1 eV. Whether the flat cluster of six is the lower gave the observed wetting in 50 of 59 pairs, and wrongly said 'wets' in 9 and 'does not wet' in 0, while guessing that metals alone are wetted gets 50. No nitride, silica or passivated face was among these. A search of twice the effort from another seed, on 5 random pairs of this sort, ended over 0.1 eV lower for 3 of 10 structures and as much higher for 1 (by at most 0.6 eV, or 4% of that one's binding against free atoms).", "doubts": ["Some of these results are doubtful; see the notes after them."], "energies_eV": {"binding per atom, against lone adatoms": {"r²SCAN+rVV10": -0.46, "PBEsol": -0.47, "rev-vdW-DF2": -0.59, "HSE06+D3(BJ)": -0.29}, "energy per atom over the bulk metal": {"r²SCAN+rVV10": -1.85, "PBEsol": -1.74, "rev-vdW-DF2": -1.81}, "binding per atom, against free atoms": {"r²SCAN+rVV10": 6.72, "PBEsol": 7.56, "rev-vdW-DF2": 7.19, "HSE06+D3(BJ)": 6.64}}, "agreement_on_the_sign": {"binding per atom, against lone adatoms": "all 4 methods agree"}, "structures_in_r²SCAN+rVV10": {"surface_cell_ang": [[13.16, 0.0], [-6.58, 11.4]], "lowest": {"shape": "a line", "distances_between_neighbours_ang": [2.75], "each_atom's_nearest_in_the_slab_ang": ["N 1.88, N 1.90, N 2.10", "N 1.96, N 2.21, N 2.23"], "heights_over_the_clean_slab's_highest_atom_but_H_ang": [-0.07, -0.5], "slab_bonds_parted": {"N–Si": 3, "Si–Si": 2}, "largest_move_of_a_slab_atom_but_H_ang": 5.07, "bader_charge_e": 3.5, "atoms'_Hirshfeld_moments_muB": [0.6, 0.9], "moment_of_the_cell_muB": 2.0, "highest_filled_and_lowest_empty_level_on_the_mesh_from_the_vacuum_eV": [-4.83, -4.09], "binding_within_the_cluster_lifted_off_and_frozen_eV": 1.29, "binding_of_that_frozen_cluster_to_the_slab_eV": 12.15, "distance_to_its_periodic_image_ang": 10.7, "atoms_from_its_middle_ang": ["Ti -1.27 0.47 0.21", "Ti 1.27 -0.47 -0.21"], "nearest_slab_atoms_ang": ["N -0.98 0.92 -1.59", "N -0.53 -1.25 -0.10", "N -3.22 -0.29 0.43", "N 0.91 1.70 0.00", "N 3.38 -1.16 0.00", "N 1.48 -2.49 -1.37", "Si 2.35 -2.63 0.27", "N -2.89 2.36 0.04", "Si 2.65 1.79 0.16", "Si 3.32 -0.14 1.55", "N 3.15 1.10 -1.43", "Si -0.30 -2.41 -1.35", "Si -3.94 1.12 -0.15", "Si 0.11 2.23 -1.44", "Si 4.00 -0.43 -1.44", "Si -1.43 -0.04 -2.90"]}}, "states_in_HSE06+D3(BJ)": {"lowest": {"moment_of_the_cell_muB": 2.0, "highest_filled_and_lowest_empty_level_on_the_mesh_from_the_vacuum_eV": [-5.26, -3.78]}, "clean slab": {"band_edges_from_the_vacuum_on_a_3x3_mesh_through_Gamma_eV": [-6.75, -3.02]}}, "lone_adatom": {"binding_against_the_free_atom_eV": {"r²SCAN+rVV10": 7.18, "PBEsol": 8.03, "rev-vdW-DF2": 7.78, "HSE06+D3(BJ)": 6.93}, "in_r²SCAN+rVV10": {"each_atom's_nearest_in_the_slab_ang": ["N 1.73, N 1.86"], "heights_over_the_clean_slab's_highest_atom_but_H_ang": [-0.08], "slab_bonds_parted": {"N–Si": 3, "Si–Si": 2}, "largest_move_of_a_slab_atom_but_H_ang": 4.23, "bader_charge_e": 2.0, "atoms'_Hirshfeld_moments_muB": [0.0], "moment_of_the_cell_muB": 0.0, "highest_filled_and_lowest_empty_level_on_the_mesh_from_the_vacuum_eV": [-5.78, -4.49]}}, "free_atom's_unpaired_electrons": {"r²SCAN+rVV10": 4.0, "PBEsol": 4.0, "rev-vdW-DF2": 3.5, "HSE06+D3(BJ)": 2.0}, "bulk_metal_cohesive_energy_eV": {"r²SCAN+rVV10": 4.88, "PBEsol": 5.82, "rev-vdW-DF2": 5.38}, "clean_slab_in_r²SCAN+rVV10": {"band_edges_from_the_vacuum_on_a_3x3_mesh_through_Gamma_eV": [-6.19, -3.34]}, "notes_on_the_results": {"doubts": ["On the learned potentials, bonds of the slab parted under 62% of the clusters of four that were let down on it. Such structures are many, so a lower one may well have been missed, for the lone adatom too."]}, "run_times": ["relaxations with a learned potential, and not DFT, 3 runs (124 to 125 atoms): 6 to 21 s each on one shared H100.", "search for a cluster's structures on the learned potential PET-MAD-S v1.6.0, 2 runs (124 to 125 atoms): 789 to 1,324 s each on 8 vCPUs (AMD EPYC).", "search for a cluster's structures on the learned potential PET-OMat-S v1.0.0, 2 runs (124 to 125 atoms): 566 to 593 s each on 8 vCPUs (AMD EPYC, Intel Xeon).", "r²SCAN+rVV10 points of a first look at a cluster, in the DFT code, 12 runs (124 to 125 atoms): 100 to 498 s each on 8 vCPUs (AMD EPYC, AMD EPYC 9755, Intel Xeon).", "r²SCAN+rVV10 points of a first look at a cluster (first steps chosen on PET-MAD-S v1.6.0, corrected to them), in the DFT code, 2 runs (124 to 125 atoms): 404 to 406 s each on 8 vCPUs (Intel Xeon).", "r²SCAN+rVV10 points of a first look at a cluster (first steps chosen on PET-OMat-S v1.0.0, corrected to them), in the DFT code, 2 runs (124 to 125 atoms): 224 to 271 s each on 8 vCPUs (Intel Xeon).", "r²SCAN+rVV10 points that relax a cluster, in the DFT code, 4 runs (124 to 125 atoms): 125 to 786 s each on 8 vCPUs (AMD EPYC, AMD EPYC 9755, Intel Xeon).", "r²SCAN+rVV10 points that relax a cluster, with the search for lower states, in the DFT code, 2 runs (124 to 125 atoms): 428 to 769 s each on 16 vCPUs (AMD EPYC, AMD EPYC 9755).", "search for a cluster's structures at the lone adatom's depth, on the learned potential PET-MAD-S v1.6.0, 2 runs (125 atoms): 382 to 406 s each on 16 vCPUs (AMD EPYC).", "search for a cluster's structures at the lone adatom's depth, on the learned potential PET-OMat-S v1.0.0, 2 runs (125 atoms): 187 to 205 s each on 16 vCPUs (AMD EPYC).", "r²SCAN+rVV10 points of a first look at a cluster (first steps chosen on PET-MAD-S v1.6.0, corrected to them), in the DFT code, 3 runs (125 atoms): 24 to 56 s each on one H100.", "r²SCAN+rVV10 points of a first look at a cluster (first steps chosen on PET-OMat-S v1.0.0, corrected to them), in the DFT code, 4 runs (125 atoms): 19 to 27 s each on one H100.", "r²SCAN+rVV10 points that relax a cluster (first steps chosen on PET-MAD-S v1.6.0, corrected to them), in the DFT code, 2 runs (125 atoms): 25 to 27 s each on one H100.", "r²SCAN+rVV10 points that relax a cluster, with the search for lower states (first steps chosen on PET-MAD-S v1.6.0, corrected to them), in the DFT code, 2 runs (125 atoms): 36 to 42 s each on one H100.", "r²SCAN+rVV10 points that relax a cluster (first steps chosen on PET-OMat-S v1.0.0, corrected to them), in the DFT code (125 atoms): 44 s on one H100.", "PBEsol points that relax a cluster, with the search for lower states (first steps chosen on PET-MAD-S v1.6.0, corrected to them), in the DFT code (125 atoms): 48 s on one H100.", "rev-vdW-DF2 points that relax a cluster, with the search for lower states (first steps chosen on PET-MAD-S v1.6.0, corrected to them), in the DFT code (125 atoms): 42 s on one H100.", "HSE06+D3(BJ) single point of a cluster on its slab, with the search for lower states, in the DFT code, 2 runs (124 to 125 atoms): 52 to 70 s each on one H100.", "r²SCAN+rVV10 single points of a cluster lifted off its slab, with the search for lower states, in the DFT code (2 atoms): 14 s on one H100.", "r²SCAN+rVV10 relaxation of a clean slab (123 atoms): 102 s on 16 vCPUs (AMD EPYC).", "test of whether clusters break a slab's bonds, on the learned potential PET-MAD-S v1.6.0 (127 atoms): 689 s on 4 vCPUs (AMD EPYC).", "test of whether clusters break a slab's bonds, on the learned potential PET-OMat-S v1.0.0 (127 atoms): 399 s on 4 vCPUs (AMD EPYC).", "drawing of a cluster's random starts, 5 runs (124 to 126 atoms): 3 to 5 s each on 4 vCPUs (AMD EPYC, Intel Xeon).", "PBEsol relaxation of a clean slab, 2 runs (123 atoms): 16 to 69 s each on 16 vCPUs (AMD EPYC).", "PBEsol points that relax a cluster, with the search for lower states, in the DFT code (124 atoms): 615 s on 16 vCPUs (Intel Xeon).", "rev-vdW-DF2 relaxation of a clean slab, 2 runs (123 atoms): 26 to 96 s each on 16 vCPUs (AMD EPYC).", "rev-vdW-DF2 points that relax a cluster, with the search for lower states, in the DFT code (124 atoms): 901 s on 16 vCPUs (Intel Xeon 6975P-C).", "HSE06+D3(BJ) single point of a cluster on its slab, with the search for lower states, in the DFT code (124 atoms): 3,056 s on 32 vCPUs (AMD EPYC 9755).", "r²SCAN+rVV10 points that relax a cluster, with the search for lower states, in the DFT code (124 atoms): 22 s on one H100.", "PBEsol points that relax a cluster, with the search for lower states, in the DFT code (124 atoms): 21 s on one H100.", "rev-vdW-DF2 points that relax a cluster, with the search for lower states, in the DFT code (124 atoms): 43 s on one H100.", "r²SCAN+rVV10 single point of a clean slab, with the search for lower states, in the DFT code (123 atoms): 106 s on 16 vCPUs (AMD EPYC).", "r²SCAN+rVV10 states of a free atom in the DFT code (1 atoms): 75 s on 8 vCPUs (AMD EPYC).", "r²SCAN+rVV10 relaxation of a bulk metal in the DFT code (2 atoms): 17 s on 8 vCPUs (AMD EPYC).", "r²SCAN+rVV10 single point of a clean slab, for its band edges, in the DFT code (123 atoms): 8 s on one H200.", "PBEsol single point of a clean slab, with the search for lower states, in the DFT code (123 atoms): 71 s on 16 vCPUs (AMD EPYC).", "PBEsol states of a free atom in the DFT code (1 atoms): 69 s on 8 vCPUs (AMD EPYC).", "PBEsol relaxation of a bulk metal in the DFT code (2 atoms): 9 s on 8 vCPUs (AMD EPYC).", "rev-vdW-DF2 single point of a clean slab, with the search for lower states, in the DFT code (123 atoms): 98 s on 16 vCPUs (AMD EPYC).", "rev-vdW-DF2 states of a free atom in the DFT code (1 atoms): 124 s on 8 vCPUs (AMD EPYC).", "rev-vdW-DF2 relaxation of a bulk metal in the DFT code (2 atoms): 12 s on 8 vCPUs (AMD EPYC).", "HSE06+D3(BJ) single point of a clean slab, with the search for lower states, in the DFT code (123 atoms): 38 s on one H100.", "HSE06+D3(BJ) states of a free atom in the DFT code (1 atoms): 41 s on 8 vCPUs (AMD EPYC).", "HSE06+D3(BJ) single point of a clean slab, for its band edges, in the DFT code (123 atoms): 11 s on one H100."]}